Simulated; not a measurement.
{"formula": "FrRb4Br5", "space_group": "Immm", "property": "effective masses", "method": {"name": "r²SCAN+rVV10 without spin–orbit coupling or phonons, as the bare bands' conductivity masses, averaged over each edge's carriers at 300 K", "program": "The DFT code and BoltzTraP2 26.3.1", "known_error": "In our tests against HSE06 with spin–orbit coupling, r²SCAN's mean masses were 8% off for the electrons of 12 semiconductors and 13% off for the holes of nine, which were mostly too light."}, "notes": ["A carrier's mass is the harmonic mean over directions.", "The distance to the next band is the least at one k-point, among the states within 0.1 eV of the edge.", "Spin–orbit coupling on its heavy atoms can change the masses markedly.", "Values are capped at 50 mₑ. A heavier mass is only rough, and the interpolation's noise can make it far too light.", "Coordinates of k are in the reciprocal axes of the conventional cell.", "The remaining notes are on the crystal's structure and ground state.", "Nearly all the compounds of Fr from which the hull is built are copies of like elements' compounds, so a missing competing phase is likelier than usual.", "The gap of a halide in r²SCAN+rVV10 is typically 25 to 35% too narrow, by our tests.", "With spin–orbit coupling a gap in r²SCAN+rVV10 is usually too narrow, so it needn't be nearer the real one than the gap without."], "values": {"electron_mass_mₑ": 0.38, "electron_masses_by_direction_mₑ": {"along a": 0.37, "along b": 0.37, "along c": 0.39}, "electron_density_of_states_mass_mₑ": 0.37, "effective_density_of_conduction_states_at_300_K_per_cm3": 5.7e+18, "conduction_bottom_at": "Γ", "distance_to_the_next_conduction_band_eV": 1.02, "hole_mass_mₑ": 1.3, "hole_masses_by_direction_mₑ": {"along b": 0.42, "along a": 42, "along c": "over 50"}, "hole_density_of_states_mass_mₑ": 5.1, "effective_density_of_valence_states_at_300_K_per_cm3": 2.9e+20, "valence_top_at": "zone-boundary point k = (0.5, 0, 0.5)", "distance_to_the_next_valence_band_eV": 0.02}, "structure": {"cell": {"a": 4.894, "b": 6.989, "c": 24.672}, "sites": [["Fr", "2a", 0, 0, 0], ["Rb", "4i", 0, 0, 0.2045], ["Rb", "4i", 0, 0, 0.3989], ["Br", "2d", 0.5, 0, 0.5], ["Br", "4j", 0.5, 0, 0.1092], ["Br", "4j", 0.5, 0, 0.302]], "relaxed_in": "r²SCAN+rVV10", "starting_structure": "a guess, made by putting other elements into another crystal's structure, with its cell estimated from like compounds, by learned potentials and a fit to DFT's volumes"}, "ground_state": {"method": "r²SCAN+rVV10", "program": "dft", "energy_above_hull_meV_per_atom": 22, "magnetic_order": "none"}, "notes_on_the_results": {"notes": ["Holes, whose edge lies at the zone-boundary point k = (0.5, 0, 0.5): 0.42 mₑ along b, 41.5 along a and 140 along c, with a harmonic mean of 1.26. Their density-of-states mass, with all bands and valleys, is 5.08 mₑ. At the edge's own wavevector, the next band lies 0.18 eV lower. Among the states within 0.1 eV of the edge, that vertical distance falls to about 0.02 eV."]}, "run_times": {"this_property": ["r²SCAN+rVV10 single point with band energies, 6 runs (10 atoms, 25 k-points): from 7 s (bands at 32 k-points) to 46 s (bands at 251 k-points) on 16 vCPUs, summing to 2.6 min.", "r²SCAN+rVV10 single point with band energies (10 atoms, 25 k-points, bands at 1 k-point): 37 s on 4 vCPUs (Intel Xeon).", "BoltzTraP2, band interpolation and Boltzmann transport (10 atoms, 13 bands, 429 irreducible k-points): 12 s on 4 vCPUs (AMD EPYC).", "Together these used 45 vCPU-minutes."]}}